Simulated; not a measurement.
{"series": "The ideal strength of cubic perovskite crystals in tension along [1 0 0]", "what_changes": "the crystal", "about": "These values are gathered from the members' own records, and the series may have further members that aren't given here. A pair of members is compared in the methods that have both. The methods disagree on it if two put it in opposite orders, each by more than any stated margin, and it's otherwise too close to tell if one is within that margin. Signs are counted likewise. A percentage is null where the mean size is within the margin. Agreement between methods doesn't show that they're right.", "quantities": [{"quantity": "the peak stress, in GPa", "methods_and_checks": ["The ideal strength is the first peak of the true stress against the engineering strain, along a path that keeps the cell's periodicity and the symmetry that the load leaves. It is an upper bound for a crystal with no defects, and real ones usually fail far below it. Each functional followed its own path in VASP 6.6.1 (a patched build), but any value of HSE06's is an estimate from a single point. On the cases calculated so far, the main method missed its check against published measurements, most of them taken from abstracts or at second hand: the limit in tension should be at least the strength of the best whiskers, nanowires and sheets, and was 2.4 times that at the median of 31 axes. But it was over 10% below in 5, mostly fcc metals along [1 1 0], whose measurements are themselves doubtful. Over all, the order was right in 84% of the pairs whose measurements differ by over 30%."], "members": [{"member": "cubic perovskite KTaO3", "note": "In r²SCAN the path is already unstable at its first point, a strain of 1.0%, by a soft phonon at Γ. So the crystal wouldn't follow it.", "r2SCAN": 33.8, "PBEsol": 32.5, "RPBE": 26.6, "HSE06": 33.5}, {"member": "cubic perovskite SrTiO3", "note": "In r²SCAN this structure is unstable, or nearly so, even with no load: its lowest phonon is 2.88i THz at Γ, and its stiffness's least eigenvalue 123 GPa. So the values are those of a crystal that may distort only as far as its cell and symmetry allow.", "r2SCAN": 24.6, "PBEsol": 24.2, "RPBE": 18.5, "HSE06": 23.9}, {"member": "cubic perovskite BaZrO3", "note": "In r²SCAN the path becomes unstable at about 3.0% strain and 7.25 GPa, which is 33% of its highest stress, by a soft phonon at Γ. Beyond that the crystal would leave this path. It may fail there, or turn into a less symmetric form that carries more, which wasn't followed.", "r2SCAN": 21.9, "PBEsol": 21.9, "RPBE": 17.0, "HSE06": 21.2}, {"member": "cubic perovskite BaSnO3", "note": "In r²SCAN the path becomes unstable at about 5.0% strain and 9.77 GPa, which is 48% of its highest stress, by a soft phonon at q = (0, 0.5, 0.5). Beyond that the crystal would leave this path. It may fail there, or turn into a less symmetric form that carries more, which wasn't followed.", "r2SCAN": 20.3, "PBEsol": 19.7, "RPBE": 14.8, "HSE06": 19.6}], "agreement": {"margin": 0.2, "all methods": {"on_each_member's_sign": {"agree": 4, "disagree": 0}, "on_each_pair's_order": {"agree": 6, "disagree": 0}}, "PBEsol against r2SCAN": {"on_each_member's_sign": {"agree": 4, "disagree": 0}, "on_each_pair's_order": {"agree": 6, "disagree": 0}, "mean_difference": -0.575, "mean_absolute_difference_as_percent_of_the_mean_size": 2.3, "mean_absolute_difference_in_changes_between_members_as_percent_of_their_mean_size": 9.5}, "RPBE against r2SCAN": {"on_each_member's_sign": {"agree": 4, "disagree": 0}, "on_each_pair's_order": {"agree": 6, "disagree": 0}, "mean_difference": -5.92, "mean_absolute_difference_as_percent_of_the_mean_size": 23.6, "mean_absolute_difference_in_changes_between_members_as_percent_of_their_mean_size": 17.4}, "HSE06 against r2SCAN": {"on_each_member's_sign": {"agree": 4, "disagree": 0}, "on_each_pair's_order": {"agree": 6, "disagree": 0}, "mean_difference": -0.6, "mean_absolute_difference_as_percent_of_the_mean_size": 2.4, "mean_absolute_difference_in_changes_between_members_as_percent_of_their_mean_size": 2.8}}}, {"quantity": "the strain at the peak, in per cent", "methods_and_checks": ["The ideal strength is the first peak of the true stress against the engineering strain, along a path that keeps the cell's periodicity and the symmetry that the load leaves. It is an upper bound for a crystal with no defects, and real ones usually fail far below it. Each functional followed its own path in VASP 6.6.1 (a patched build), but any value of HSE06's is an estimate from a single point. On the cases calculated so far, the main method missed its check against published measurements, most of them taken from abstracts or at second hand: the limit in tension should be at least the strength of the best whiskers, nanowires and sheets, and was 2.4 times that at the median of 31 axes. But it was over 10% below in 5, mostly fcc metals along [1 1 0], whose measurements are themselves doubtful. Over all, the order was right in 84% of the pairs whose measurements differ by over 30%."], "members": [{"member": "cubic perovskite KTaO3", "note": "In r²SCAN the path is already unstable at its first point, a strain of 1.0%, by a soft phonon at Γ. So the crystal wouldn't follow it.", "r2SCAN": 22.5, "PBEsol": 22.5, "RPBE": 22.5}, {"member": "cubic perovskite SrTiO3", "note": "In r²SCAN this structure is unstable, or nearly so, even with no load: its lowest phonon is 2.88i THz at Γ, and its stiffness's least eigenvalue 123 GPa. So the values are those of a crystal that may distort only as far as its cell and symmetry allow.", "r2SCAN": 22.5, "PBEsol": 22.5, "RPBE": 22.5}, {"member": "cubic perovskite BaZrO3", "note": "In r²SCAN the path becomes unstable at about 3.0% strain and 7.25 GPa, which is 33% of its highest stress, by a soft phonon at Γ. Beyond that the crystal would leave this path. It may fail there, or turn into a less symmetric form that carries more, which wasn't followed.", "r2SCAN": 22.5, "PBEsol": 22.5, "RPBE": 20.0}, {"member": "cubic perovskite BaSnO3", "note": "In r²SCAN the path becomes unstable at about 5.0% strain and 9.77 GPa, which is 48% of its highest stress, by a soft phonon at q = (0, 0.5, 0.5). Beyond that the crystal would leave this path. It may fail there, or turn into a less symmetric form that carries more, which wasn't followed.", "r2SCAN": 22.5, "PBEsol": 22.5, "RPBE": 22.5}], "agreement": {"margin": 2.0, "all methods": {"on_each_member's_sign": {"agree": 4, "disagree": 0}, "on_each_pair's_order": {"agree": 0, "disagree": 0, "too_close_to_tell": 6}}, "PBEsol against r2SCAN": {"on_each_member's_sign": {"agree": 4, "disagree": 0}, "on_each_pair's_order": {"agree": 0, "disagree": 0, "too_close_to_tell": 6}, "mean_difference": 0.0, "mean_absolute_difference_as_percent_of_the_mean_size": 0.0, "mean_absolute_difference_in_changes_between_members_as_percent_of_their_mean_size": null}, "RPBE against r2SCAN": {"on_each_member's_sign": {"agree": 4, "disagree": 0}, "on_each_pair's_order": {"agree": 0, "disagree": 0, "too_close_to_tell": 6}, "mean_difference": -0.625, "mean_absolute_difference_as_percent_of_the_mean_size": 2.8, "mean_absolute_difference_in_changes_between_members_as_percent_of_their_mean_size": null}}}]}